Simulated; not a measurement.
{"property": "segregation of a dopant, solute or vacancy to a planar fault", "host": "Si", "host_structure": "diamond-cubic", "fault": "extrinsic stacking fault on (1 1 1)", "guest": "interstitial Co, at a charge of +1", "series": ["Interstitials at the extrinsic stacking fault on (1 1 1) in diamond-cubic Si"], "definition": "A segregation energy is that of the cell with the guest at a site, less that with it at the reference, 15.3 Å from the fault's middle. A negative one means that the fault binds the guest. The cell has a uniform background of opposite charge, and no free carriers. The record is for this charge alone, which needn't be the stable one.", "method": "r²SCAN, with plane waves and PAW, in a fixed periodic cell of 240 sites, in which the faults lie 31 Å apart and the guest 13.3 Å from its images. The learned potential PET-MAD, which knows no charge, relaxed 17 starts, in the empty spheres and bonds near the fault and far from it. r²SCAN relaxed every atom from 14 starts, among them the potential's lowest forms, shaken and without symmetry. The plane waves faded out smoothly about a cutoff of 510 eV, with Gaussian smearing of 0.01 eV, and energies are taken to zero width. The k-mesh was 2×2×1, shifted off Γ. The DFT code's search for lower electronic states ran on each final structure, and included magnetic ones. HSE06 and PBEsol repeated the main sites as single points on r²SCAN's structures, at 390 and 390 eV. The structures were scaled by 0.998 for PBEsol, which brings the pure host to that functional's own volume. There is no spin–orbit coupling, and no vibration or temperature. Neighbours are listed out to 2.88 Å, or to 1.22 times the nearest one's distance if that is more.", "known_errors": "No segregation energy has been checked against a measurement. Wider or longer cells moved ten guests' energies by 0.003 eV (3%) on average, and at most by 0.019. A search with about three times the starts, and harder shakes, changed one of 32 cases drawn at random by over 0.01 eV: an interstitial H, by 0.08. None of those guests had a lone pair.", "segregation_energy_on_the_lowest_site_found_in_or_beside_the_fault_eV": {"r2SCAN": -0.013, "HSE06": -0.018, "PBEsol": 0.003}, "agreement": "A method is within 0.01 of zero, so the sign is unsure. They span 0.021, or 185% of their mean size.", "sites": [{"height_ang": 0.0, "segregation_energy_eV": {"r2SCAN": 0.419}, "r2SCAN": {"neighbours_ang": "2 Si at 2.308, 4 Si at 2.357", "bader_charge_e": 0.02, "moment_muB": 1.46, "gap_on_a_mesh_that_misses_the_band_edges_eV": 0.36}}, {"height_ang": 0.0, "segregation_energy_eV": {"r2SCAN": 0.425}, "r2SCAN": {"neighbours_ang": "2 Si at 2.308, 4 Si at 2.357", "bader_charge_e": 0.02, "moment_muB": 1.47, "gap_on_a_mesh_that_misses_the_band_edges_eV": 0.38}}, {"height_ang": -0.39, "segregation_energy_eV": {"r2SCAN": -0.013, "HSE06": -0.018, "PBEsol": 0.003}, "r2SCAN": {"neighbours_ang": "4 Si at 2.414, 6 Si at 2.734", "bader_charge_e": 0.26, "moment_muB": 1.62, "gap_on_a_mesh_that_misses_the_band_edges_eV": 0.8}}, {"height_ang": -1.56, "segregation_energy_eV": {"r2SCAN": 0.354}, "r2SCAN": {"neighbours_ang": "2 Si at 2.305, 2 Si at 2.346, 2 Si at 2.362", "bader_charge_e": 0.0, "moment_muB": 1.43, "gap_on_a_mesh_that_misses_the_band_edges_eV": 0.3}}, {"height_ang": 3.15, "segregation_energy_eV": {"r2SCAN": 0.009}, "r2SCAN": {"neighbours_ang": "2 Si at 2.194, 6 Si at 2.505", "bader_charge_e": -0.16, "moment_muB": 1.17, "gap_on_a_mesh_that_misses_the_band_edges_eV": 0.3}}, {"height_ang": 3.15, "segregation_energy_eV": {"r2SCAN": 0.166}, "r2SCAN": {"neighbours_ang": "2 Si at 2.218, 4 Si at 2.389", "bader_charge_e": -0.11, "moment_muB": 1.39, "gap_on_a_mesh_that_misses_the_band_edges_eV": 0.39}}, {"height_ang": -3.15, "segregation_energy_eV": {"r2SCAN": 0.602}, "r2SCAN": {"neighbours_ang": "4 Si at 2.358, 2 Si at 2.527", "bader_charge_e": 0.17, "moment_muB": 1.55, "gap_on_a_mesh_that_misses_the_band_edges_eV": 0.48}}, {"height_ang": 4.74, "segregation_energy_eV": {"r2SCAN": 0.371}, "r2SCAN": {"neighbours_ang": "2 Si at 2.305, 2 Si at 2.345, 2 Si at 2.362", "bader_charge_e": 0.0, "moment_muB": 1.44, "gap_on_a_mesh_that_misses_the_band_edges_eV": 0.27}}, {"height_ang": 12.59, "segregation_energy_eV": {"r2SCAN": 0.47}, "r2SCAN": {"neighbours_ang": "2 Si at 2.305, 4 Si at 2.360", "bader_charge_e": 0.03, "moment_muB": 1.47, "gap_on_a_mesh_that_misses_the_band_edges_eV": 0.28}}, {"height_ang": -12.98, "segregation_energy_eV": {"r2SCAN": 0.0}, "r2SCAN": {"neighbours_ang": "4 Si at 2.414, 6 Si at 2.733", "bader_charge_e": 0.27, "moment_muB": 1.61, "gap_on_a_mesh_that_misses_the_band_edges_eV": 0.65}}, {"height_ang": 15.35, "role": "the reference", "stands_at_eV": 0.0, "r2SCAN": {"neighbours_ang": "4 Si at 2.414, 5 Si at 2.733, 1 Si at 2.736", "bader_charge_e": 0.27, "moment_muB": 1.61, "gap_on_a_mesh_that_misses_the_band_edges_eV": 0.65}}, {"height_ang": -15.73, "segregation_energy_eV": {"r2SCAN": 0.47}, "r2SCAN": {"neighbours_ang": "2 Si at 2.306, 2 Si at 2.357, 2 Si at 2.363", "bader_charge_e": 0.03, "moment_muB": 1.47, "gap_on_a_mesh_that_misses_the_band_edges_eV": 0.28}}], "clean_fault_r2SCAN": {"energy_mJ_per_m2": 41.8, "expansion_along_the_normal_ang": 0.036, "volume_for_each_site_ang3": 20.2}, "perfect_crystal_r2SCAN": {"space_group": "Fd-3m (227)", "unstrained_cell_to_which_the_indices_refer": {"a_ang": 5.444, "b_ang": 5.444, "c_ang": 5.444, "alpha": 90.0, "beta": 90.0, "gamma": 90.0}, "bulk_modulus_at_fixed_shape_and_sites_GPa": 97, "unstrained_gap_eV": 0.77}, "structures_r2SCAN": {"about": "The atoms are those nearest the guest, in Å from it, with z along the fault's normal.", "cell_ang": [[11.55, -6.668, 0.0], [0.0, 13.336, 0.0], [0.0, 0.0, 31.47]], "at_a_height_of_-0.39_ang": ["Co 0.000 0.000 0.000", "Si -1.972 -1.139 -0.802", "Si 0.000 0.000 2.414", "Si -0.001 2.277 -0.802", "Si 1.971 -1.139 -0.802", "Si 0.000 2.233 1.575", "Si 1.934 -1.117 1.575", "Si -1.934 -1.116 1.575", "Si 1.932 1.116 -1.581", "Si 0.000 -2.232 -1.581", "Si -1.934 1.116 -1.581"], "at_the_reference": ["Co 0.000 0.000 0.000", "Si 0.000 0.001 2.413", "Si -1.970 1.138 -0.807", "Si 0.001 -2.275 -0.807", "Si 1.970 1.138 -0.807", "Si -1.932 1.116 1.575", "Si 0.000 -2.231 1.575", "Si 1.933 1.116 1.575", "Si -1.931 -1.115 -1.584", "Si 1.931 -1.115 -1.584", "Si 0.000 2.231 -1.584"]}, "run_times": ["r²SCAN relaxation of the perfect crystal, in the DFT code (2 atoms): 6 s on 8 vCPUs (AMD EPYC).", "r²SCAN relaxation of a fault, with single points of it and of the perfect crystal, in the DFT code (20 atoms): 30 s on 16 vCPUs (AMD EPYC).", "a search of a guest's sites and forms on the learned potential PET-MAD (240 atoms): 229 s on 16 vCPUs (AMD EPYC).", "r²SCAN runs of the wide cell without a guest, in the DFT code, 2 runs (240 atoms): 32 to 51 s each on 16 vCPUs (AMD EPYC).", "r²SCAN relaxation and single point of a guest at one site, in the DFT code, 14 runs (241 atoms): 737 to 2,934 s each on 16 vCPUs (AMD EPYC, Intel Xeon).", "HSE06 single points on r²SCAN's structures, in the DFT code (241 atoms): 897 s on 32 vCPUs (AMD EPYC).", "PBEsol search for the perfect crystal's volume, in the DFT code (2 atoms): 4 s on 8 vCPUs (AMD EPYC).", "PBEsol single points on r²SCAN's structures, in the DFT code, 2 runs (241 atoms): 451 to 533 s each on 16 vCPUs (Intel Xeon)."]}